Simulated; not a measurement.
{"series": "Single impacts of Ar at 25 eV on Si₀.₅Ge₀.₅(100)-(2×1), with one H on each dimer atom, along the normal", "what_changes": "the aim", "about": "These values are gathered from the members' own records, and the series may have further members that aren't given here. A pair of members is compared in the methods that have both. The methods disagree on it if two put it in opposite orders, each by more than any stated margin, and it's otherwise too close to tell if one is within that margin. Signs are counted likewise. A percentage is null where the mean size is within the margin. Agreement between methods doesn't show that they're right.", "quantities": [{"quantity": "the share of its energy that the projectile takes away, in %", "methods_and_checks": ["Each value is from one trajectory of a neutral atom into a slab at rest, by Born–Oppenheimer dynamics in VASP in the functional that is named. It hasn't been checked against measurements. The periodic cells are small, which can change what leaves and the damage. Such cells were tested against much larger ones with Ar, on a learned potential. Where either cell lost an atom off its top, both lost as many in about 70%. The counts of broken bonds differed by 28% of their mean. Bonds are judged by distance."], "members": [{"member": "a point 0.1 Å from the highest Si atom", "note": "In r²SCAN: The Ar is reflected, and keeps 0.55 eV (2.2% of its energy). Nothing else leaves within 465 fs. Once relaxed, atoms of the slab that have moved by over 1 Å: 1 Ge, 2 Si and 2 H (the deepest began 4.0 Å beneath the host's top), of which 1 took a like atom's place. The furthest move is 8.21 Å. Bonds between its remaining atoms that are broken: 4 Ge–Si, 1 Si–H and 1 Si–Si. New ones: 5 Si–Si, 4 Ge–Si and 1 Si–H (1.53 to 2.86 Å). Its own record lists a doubt.", "r²SCAN": 2.2}, {"member": "point 1 of an evenly scattered sequence", "note": "In r²SCAN: The Ar is still trapped at the end, and once relaxed lies 2.5 Å beneath the host's top, 2.53 Å from the nearest Si. Knocked off the top: H. Once relaxed, the slab's remaining atoms are within 0.5 Å of their places, and no bond between them is broken or new. Its own record lists a doubt.", "r²SCAN": 0.0}]}, {"quantity": "the projectile's greatest depth beneath the host's highest atom, in Å", "methods_and_checks": ["Each value is from one trajectory of a neutral atom into a slab at rest, by Born–Oppenheimer dynamics in VASP in the functional that is named. It hasn't been checked against measurements."], "members": [{"member": "a point 0.1 Å from the highest Si atom", "note": "Its own record lists a doubt.", "r²SCAN": -0.69}, {"member": "point 1 of an evenly scattered sequence", "note": "Its own record lists a doubt.", "r²SCAN": 3.24}]}, {"quantity": "the greatest kinetic energy of any of the slab's atoms, in eV", "methods_and_checks": ["Each value is from one trajectory of a neutral atom into a slab at rest, by Born–Oppenheimer dynamics in VASP in the functional that is named. It hasn't been checked against measurements."], "members": [{"member": "a point 0.1 Å from the highest Si atom", "note": "Its own record lists a doubt.", "r²SCAN": 14.56}, {"member": "point 1 of an evenly scattered sequence", "note": "Its own record lists a doubt.", "r²SCAN": 4.23}]}, {"quantity": "the potential energy at the step with the greatest force on the projectile, in eV", "methods_and_checks": ["Single points in VASP on structures from one r²SCAN trajectory for each member, counted from the slab at rest and the projectile far away. All the methods share those structures, and what an impact leaves is partly chance, so their agreement doesn't make a jump between members a trend. No such energy has been checked against a measurement."], "members": [{"member": "a point 0.1 Å from the highest Si atom", "note": "Its own record lists a doubt.", "r²SCAN": 11.46, "r²SCAN+rVV10": 11.28, "PBEsol": 10.74, "RPBE": 11.89}, {"member": "point 1 of an evenly scattered sequence", "note": "Its own record lists a doubt.", "r²SCAN": 9.56, "r²SCAN+rVV10": 9.38, "PBEsol": 8.73, "RPBE": 9.88, "HSE06": 9.89}], "agreement": {"margin": 0.2, "all methods": {"on_each_member's_sign": {"agree": 2, "disagree": 0}, "on_each_pair's_order": {"agree": 1, "disagree": 0}}, "r²SCAN+rVV10 against r²SCAN": {"on_each_member's_sign": {"agree": 2, "disagree": 0}, "on_each_pair's_order": {"agree": 1, "disagree": 0}, "mean_difference": -0.18, "mean_absolute_difference_as_percent_of_the_mean_size": 1.7, "mean_absolute_difference_in_changes_between_members_as_percent_of_their_mean_size": 0.0}, "PBEsol against r²SCAN": {"on_each_member's_sign": {"agree": 2, "disagree": 0}, "on_each_pair's_order": {"agree": 1, "disagree": 0}, "mean_difference": -0.775, "mean_absolute_difference_as_percent_of_the_mean_size": 7.4, "mean_absolute_difference_in_changes_between_members_as_percent_of_their_mean_size": 5.8}, "RPBE against r²SCAN": {"on_each_member's_sign": {"agree": 2, "disagree": 0}, "on_each_pair's_order": {"agree": 1, "disagree": 0}, "mean_difference": 0.375, "mean_absolute_difference_as_percent_of_the_mean_size": 3.6, "mean_absolute_difference_in_changes_between_members_as_percent_of_their_mean_size": 5.8}}}, {"quantity": "the lasting energy of the relaxed slab and of all that left it, in eV", "methods_and_checks": ["Single points in VASP on structures from one r²SCAN trajectory for each member, counted from the slab at rest and the projectile far away. All the methods share those structures, and what an impact leaves is partly chance, so their agreement doesn't make a jump between members a trend. No such energy has been checked against a measurement. The periodic cells are small, which can change what leaves and the damage. Such cells were tested against much larger ones with Ar, on a learned potential. Where either cell lost an atom off its top, both lost as many in about 70%. The counts of broken bonds differed by 28% of their mean. Bonds are judged by distance."], "members": [{"member": "a point 0.1 Å from the highest Si atom", "note": "One k-point couples the damage to its periodic images, so each method's value includes +0.63 eV, by which a shifted 2×2 mesh changes r²SCAN's on the same structures. Its own record lists a doubt.", "r²SCAN": 6.89, "r²SCAN+rVV10": 6.81, "PBEsol": 5.71, "RPBE": 6.01}, {"member": "point 1 of an evenly scattered sequence", "note": "One k-point couples the damage to its periodic images, so each method's value includes +0.03 eV, by which a shifted 2×2 mesh changes r²SCAN's on the same structures. Its own record lists a doubt.", "r²SCAN": 9.26, "r²SCAN+rVV10": 9.07, "PBEsol": 8.47, "RPBE": 9.3}], "agreement": {"margin": 0.3, "all methods": {"on_each_member's_sign": {"agree": 2, "disagree": 0}, "on_each_pair's_order": {"agree": 1, "disagree": 0}}, "r²SCAN+rVV10 against r²SCAN": {"on_each_member's_sign": {"agree": 2, "disagree": 0}, "on_each_pair's_order": {"agree": 1, "disagree": 0}, "mean_difference": -0.135, "mean_absolute_difference_as_percent_of_the_mean_size": 1.7, "mean_absolute_difference_in_changes_between_members_as_percent_of_their_mean_size": 4.6}, "PBEsol against r²SCAN": {"on_each_member's_sign": {"agree": 2, "disagree": 0}, "on_each_pair's_order": {"agree": 1, "disagree": 0}, "mean_difference": -0.985, "mean_absolute_difference_as_percent_of_the_mean_size": 12.2, "mean_absolute_difference_in_changes_between_members_as_percent_of_their_mean_size": 16.5}, "RPBE against r²SCAN": {"on_each_member's_sign": {"agree": 2, "disagree": 0}, "on_each_pair's_order": {"agree": 1, "disagree": 0}, "mean_difference": -0.42, "mean_absolute_difference_as_percent_of_the_mean_size": 5.7, "mean_absolute_difference_in_changes_between_members_as_percent_of_their_mean_size": 38.8}}}]}